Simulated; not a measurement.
{"series": "Diffusion of the Al interstitial along grain boundaries of NiAl (CsCl type)", "what_changes": "the boundary", "about": "These values are gathered from the members' own records, and the series may have further members that aren't given here. A pair of members is compared in the methods that have both. The methods disagree on it if two put it in opposite orders, each by more than any stated margin, and it's otherwise too close to tell if one is within that margin. Signs are counted likewise. A percentage is null where the mean size is within the margin. Agreement between methods doesn't show that they're right.", "quantities": [{"quantity": "migration barrier in the easiest direction, in eV", "methods_and_checks": ["r²SCAN forms and saddles in the DFT code, from a learned potential's search, with the other methods as single points on those structures, scaled to their own lattices. They're at 0 K, with one defect in a small periodic cell. Each migration barrier counts from the lowest state in its own cell, so a boundary that binds the mover can have a higher one than the crystal and still carry more. A migration barrier leaves out the cost of forming the defect. Antisites weren't sought beside a guest, while one of the host's own defects stands for any small group that was found with that atom less or more. Too few measurements could be compared to pass or fail our migration barriers in conducting compounds. The mean error of r²SCAN was 1.56 eV for 3 loosely measured activation energies of guests in films of TiN (205% of their size, with all of ours too high). Such measurements disagree widely, and a film may have open gaps between its grains."], "members": [{"member": "Σ3 (112)[1-10] symmetric tilt boundary", "note": "In the perfect crystal its lowest form is Al on Ni and what that has displaced, which in r²SCAN is 0.22 eV under the lowest listed one with no antisite.", "r²SCAN": 0.99, "PBEsol": 1.0, "RPBE": 0.83}, {"member": "Σ3 (111)[1-10] symmetric tilt boundary", "note": "At the boundary its lowest form is Al on Ni and what that has displaced, which in r²SCAN is 0.35 eV under the lowest listed one with no antisite. In the perfect crystal its lowest form is Al on Ni and what that has displaced, which in r²SCAN is 0.22 eV under the lowest listed one with no antisite. For the Al interstitial, at the boundary: its lowest form has an atom on another element's site, and might come apart.", "r²SCAN": 1.48, "PBEsol": 1.42, "RPBE": 1.29}, {"member": "Σ7 (321)[-111] symmetric tilt boundary", "note": "In the perfect crystal its lowest form is Al on Ni and what that has displaced, which in r²SCAN is 0.22 eV under the lowest listed one with no antisite.", "r²SCAN": 1.01, "PBEsol": 1.02, "RPBE": 0.9}, {"member": "Σ5 (210)[001] symmetric tilt boundary", "note": "In the perfect crystal its lowest form is Al on Ni and what that has displaced, which in r²SCAN is 0.22 eV under the lowest listed one with no antisite.", "r²SCAN": 0.92, "PBEsol": 0.96, "RPBE": 0.83}, {"member": "Σ9 (221)[1-10] symmetric tilt boundary", "note": "At the boundary its lowest form is Al on Ni and what that has displaced, which in r²SCAN is 0.85 eV under the lowest listed one with no antisite. In the perfect crystal its lowest form is Al on Ni and what that has displaced, which in r²SCAN is 0.22 eV under the lowest listed one with no antisite. For the Al interstitial, at the boundary: its lowest form has an atom on another element's site, and might come apart.", "r²SCAN": 1.06, "PBEsol": 1.02, "RPBE": 0.94}, {"member": "Σ5 (310)[001] symmetric tilt boundary", "note": "In the perfect crystal its lowest form is Al on Ni and what that has displaced, which in r²SCAN is 0.22 eV under the lowest listed one with no antisite.", "r²SCAN": 1.2, "PBEsol": 1.14, "RPBE": 1.04}], "agreement": {"margin": 0.05, "all methods": {"on_each_member's_sign": {"agree": 6, "disagree": 0}, "on_each_pair's_order": {"agree": 11, "disagree": 0, "too_close_to_tell": 4}}, "PBEsol against r²SCAN": {"on_each_member's_sign": {"agree": 6, "disagree": 0}, "on_each_pair's_order": {"agree": 11, "disagree": 0, "too_close_to_tell": 4}, "mean_difference": -0.0167, "mean_absolute_difference_as_percent_of_the_mean_size": 3.3, "mean_absolute_difference_in_changes_between_members_as_percent_of_their_mean_size": 21.8}, "RPBE against r²SCAN": {"on_each_member's_sign": {"agree": 6, "disagree": 0}, "on_each_pair's_order": {"agree": 12, "disagree": 0, "too_close_to_tell": 3}, "mean_difference": -0.138, "mean_absolute_difference_as_percent_of_the_mean_size": 12.5, "mean_absolute_difference_in_changes_between_members_as_percent_of_their_mean_size": 19.8}}}, {"quantity": "segregation energy of the lowest state, in eV (negative where it's bound)", "methods_and_checks": ["r²SCAN forms and saddles in the DFT code, from a learned potential's search, with the other methods as single points on those structures, scaled to their own lattices. They're at 0 K, with one defect in a small periodic cell. Each migration barrier counts from the lowest state in its own cell, so a boundary that binds the mover can have a higher one than the crystal and still carry more. A migration barrier leaves out the cost of forming the defect. Antisites weren't sought beside a guest, while one of the host's own defects stands for any small group that was found with that atom less or more. Too few measurements could be compared to pass or fail our migration barriers in conducting compounds. The mean error of r²SCAN was 1.56 eV for 3 loosely measured activation energies of guests in films of TiN (205% of their size, with all of ours too high). Such measurements disagree widely, and a film may have open gaps between its grains."], "members": [{"member": "Σ3 (112)[1-10] symmetric tilt boundary", "note": "In the perfect crystal its lowest form is Al on Ni and what that has displaced, which in r²SCAN is 0.22 eV under the lowest listed one with no antisite. For the Al interstitial, in the perfect crystal: its lowest form has an atom on another element's site, and might come apart.", "r²SCAN": -1.38, "PBEsol": -1.43, "RPBE": -1.29}, {"member": "Σ3 (111)[1-10] symmetric tilt boundary", "note": "At the boundary its lowest form is Al on Ni and what that has displaced, which in r²SCAN is 0.35 eV under the lowest listed one with no antisite. In the perfect crystal its lowest form is Al on Ni and what that has displaced, which in r²SCAN is 0.22 eV under the lowest listed one with no antisite. For the Al interstitial, at the boundary: its lowest form has an atom on another element's site, and might come apart. For the Al interstitial, in the perfect crystal: its lowest form has an atom on another element's site, and might come apart.", "r²SCAN": -4.22, "PBEsol": -4.08, "RPBE": -3.82}, {"member": "Σ7 (321)[-111] symmetric tilt boundary", "note": "In the perfect crystal its lowest form is Al on Ni and what that has displaced, which in r²SCAN is 0.22 eV under the lowest listed one with no antisite. For the Al interstitial, in the perfect crystal: its lowest form has an atom on another element's site, and might come apart.", "r²SCAN": -4.04, "PBEsol": -3.92, "RPBE": -3.63}, {"member": "Σ5 (210)[001] symmetric tilt boundary", "note": "In the perfect crystal its lowest form is Al on Ni and what that has displaced, which in r²SCAN is 0.22 eV under the lowest listed one with no antisite. For the Al interstitial, in the perfect crystal: its lowest form has an atom on another element's site, and might come apart.", "r²SCAN": -3.92, "PBEsol": -3.84, "RPBE": -3.56}, {"member": "Σ9 (221)[1-10] symmetric tilt boundary", "note": "At the boundary its lowest form is Al on Ni and what that has displaced, which in r²SCAN is 0.85 eV under the lowest listed one with no antisite. In the perfect crystal its lowest form is Al on Ni and what that has displaced, which in r²SCAN is 0.22 eV under the lowest listed one with no antisite. For the Al interstitial, at the boundary: its lowest form has an atom on another element's site, and might come apart. For the Al interstitial, in the perfect crystal: its lowest form has an atom on another element's site, and might come apart.", "r²SCAN": -5.06, "PBEsol": -4.89, "RPBE": -4.56}, {"member": "Σ5 (310)[001] symmetric tilt boundary", "note": "In the perfect crystal its lowest form is Al on Ni and what that has displaced, which in r²SCAN is 0.22 eV under the lowest listed one with no antisite. For the Al interstitial, in the perfect crystal: its lowest form has an atom on another element's site, and might come apart.", "r²SCAN": -4.53, "PBEsol": -4.41, "RPBE": -4.06}], "agreement": {"margin": 0.05, "all methods": {"on_each_member's_sign": {"agree": 6, "disagree": 0}, "on_each_pair's_order": {"agree": 15, "disagree": 0}}, "PBEsol against r²SCAN": {"on_each_member's_sign": {"agree": 6, "disagree": 0}, "on_each_pair's_order": {"agree": 15, "disagree": 0}, "mean_difference": 0.0967, "mean_absolute_difference_as_percent_of_the_mean_size": 2.9, "mean_absolute_difference_in_changes_between_members_as_percent_of_their_mean_size": 6.3}, "RPBE against r²SCAN": {"on_each_member's_sign": {"agree": 6, "disagree": 0}, "on_each_pair's_order": {"agree": 15, "disagree": 0}, "mean_difference": 0.372, "mean_absolute_difference_as_percent_of_the_mean_size": 9.6, "mean_absolute_difference_in_changes_between_members_as_percent_of_their_mean_size": 11.7}}}, {"quantity": "migration barrier in the easiest direction less the perfect crystal's, in eV", "methods_and_checks": ["r²SCAN forms and saddles in the DFT code, from a learned potential's search, with the other methods as single points on those structures, scaled to their own lattices. They're at 0 K, with one defect in a small periodic cell. Each migration barrier counts from the lowest state in its own cell, so a boundary that binds the mover can have a higher one than the crystal and still carry more. A migration barrier leaves out the cost of forming the defect. Antisites weren't sought beside a guest, while one of the host's own defects stands for any small group that was found with that atom less or more. Too few measurements could be compared to pass or fail our migration barriers in conducting compounds. The mean error of r²SCAN was 1.56 eV for 3 loosely measured activation energies of guests in films of TiN (205% of their size, with all of ours too high). Such measurements disagree widely, and a film may have open gaps between its grains."], "members": [{"member": "Σ3 (112)[1-10] symmetric tilt boundary", "note": "In the perfect crystal its lowest form is Al on Ni and what that has displaced, which in r²SCAN is 0.22 eV under the lowest listed one with no antisite. For the Al interstitial, in the perfect crystal: its lowest form has an atom on another element's site, and might come apart.", "r²SCAN": 0.62, "PBEsol": 0.67, "RPBE": 0.54}, {"member": "Σ3 (111)[1-10] symmetric tilt boundary", "note": "At the boundary its lowest form is Al on Ni and what that has displaced, which in r²SCAN is 0.35 eV under the lowest listed one with no antisite. In the perfect crystal its lowest form is Al on Ni and what that has displaced, which in r²SCAN is 0.22 eV under the lowest listed one with no antisite. For the Al interstitial, at the boundary: its lowest form has an atom on another element's site, and might come apart. For the Al interstitial, in the perfect crystal: its lowest form has an atom on another element's site, and might come apart.", "r²SCAN": 1.11, "PBEsol": 1.09, "RPBE": 1.0}, {"member": "Σ7 (321)[-111] symmetric tilt boundary", "note": "In the perfect crystal its lowest form is Al on Ni and what that has displaced, which in r²SCAN is 0.22 eV under the lowest listed one with no antisite. For the Al interstitial, in the perfect crystal: its lowest form has an atom on another element's site, and might come apart.", "r²SCAN": 0.63, "PBEsol": 0.69, "RPBE": 0.61}, {"member": "Σ5 (210)[001] symmetric tilt boundary", "note": "In the perfect crystal its lowest form is Al on Ni and what that has displaced, which in r²SCAN is 0.22 eV under the lowest listed one with no antisite. For the Al interstitial, in the perfect crystal: its lowest form has an atom on another element's site, and might come apart.", "r²SCAN": 0.54, "PBEsol": 0.63, "RPBE": 0.54}, {"member": "Σ9 (221)[1-10] symmetric tilt boundary", "note": "At the boundary its lowest form is Al on Ni and what that has displaced, which in r²SCAN is 0.85 eV under the lowest listed one with no antisite. In the perfect crystal its lowest form is Al on Ni and what that has displaced, which in r²SCAN is 0.22 eV under the lowest listed one with no antisite. For the Al interstitial, at the boundary: its lowest form has an atom on another element's site, and might come apart. For the Al interstitial, in the perfect crystal: its lowest form has an atom on another element's site, and might come apart.", "r²SCAN": 0.68, "PBEsol": 0.69, "RPBE": 0.65}, {"member": "Σ5 (310)[001] symmetric tilt boundary", "note": "In the perfect crystal its lowest form is Al on Ni and what that has displaced, which in r²SCAN is 0.22 eV under the lowest listed one with no antisite. For the Al interstitial, in the perfect crystal: its lowest form has an atom on another element's site, and might come apart.", "r²SCAN": 0.82, "PBEsol": 0.81, "RPBE": 0.75}], "agreement": {"margin": 0.05, "all methods": {"on_each_member's_sign": {"agree": 6, "disagree": 0}, "on_each_pair's_order": {"agree": 11, "disagree": 0, "too_close_to_tell": 4}}, "PBEsol against r²SCAN": {"on_each_member's_sign": {"agree": 6, "disagree": 0}, "on_each_pair's_order": {"agree": 11, "disagree": 0, "too_close_to_tell": 4}, "mean_difference": 0.03, "mean_absolute_difference_as_percent_of_the_mean_size": 5.5, "mean_absolute_difference_in_changes_between_members_as_percent_of_their_mean_size": 22.9}, "RPBE against r²SCAN": {"on_each_member's_sign": {"agree": 6, "disagree": 0}, "on_each_pair's_order": {"agree": 12, "disagree": 0, "too_close_to_tell": 3}, "mean_difference": -0.0517, "mean_absolute_difference_as_percent_of_the_mean_size": 7.0, "mean_absolute_difference_in_changes_between_members_as_percent_of_their_mean_size": 22.0}}}, {"quantity": "activation energy of that mover's dilute flux in the easiest direction less the perfect crystal's, in eV (with the segregation energy counted)", "methods_and_checks": ["r²SCAN forms and saddles in the DFT code, from a learned potential's search, with the other methods as single points on those structures, scaled to their own lattices. They're at 0 K, with one defect in a small periodic cell. Each migration barrier counts from the lowest state in its own cell, so a boundary that binds the mover can have a higher one than the crystal and still carry more. A migration barrier leaves out the cost of forming the defect. Antisites weren't sought beside a guest, while one of the host's own defects stands for any small group that was found with that atom less or more. Too few measurements could be compared to pass or fail our migration barriers in conducting compounds. The mean error of r²SCAN was 1.56 eV for 3 loosely measured activation energies of guests in films of TiN (205% of their size, with all of ours too high). Such measurements disagree widely, and a film may have open gaps between its grains."], "members": [{"member": "Σ3 (112)[1-10] symmetric tilt boundary", "note": "In the perfect crystal its lowest form is Al on Ni and what that has displaced, which in r²SCAN is 0.22 eV under the lowest listed one with no antisite. For the Al interstitial, in the perfect crystal: its lowest form has an atom on another element's site, and might come apart.", "r²SCAN": -0.77, "PBEsol": -0.76, "RPBE": -0.75}, {"member": "Σ3 (111)[1-10] symmetric tilt boundary", "note": "At the boundary its lowest form is Al on Ni and what that has displaced, which in r²SCAN is 0.35 eV under the lowest listed one with no antisite. In the perfect crystal its lowest form is Al on Ni and what that has displaced, which in r²SCAN is 0.22 eV under the lowest listed one with no antisite. For the Al interstitial, at the boundary: its lowest form has an atom on another element's site, and might come apart. For the Al interstitial, in the perfect crystal: its lowest form has an atom on another element's site, and might come apart.", "r²SCAN": -3.11, "PBEsol": -2.99, "RPBE": -2.82}, {"member": "Σ7 (321)[-111] symmetric tilt boundary", "note": "In the perfect crystal its lowest form is Al on Ni and what that has displaced, which in r²SCAN is 0.22 eV under the lowest listed one with no antisite. For the Al interstitial, in the perfect crystal: its lowest form has an atom on another element's site, and might come apart.", "r²SCAN": -3.41, "PBEsol": -3.23, "RPBE": -3.02}, {"member": "Σ5 (210)[001] symmetric tilt boundary", "note": "In the perfect crystal its lowest form is Al on Ni and what that has displaced, which in r²SCAN is 0.22 eV under the lowest listed one with no antisite. For the Al interstitial, in the perfect crystal: its lowest form has an atom on another element's site, and might come apart.", "r²SCAN": -3.37, "PBEsol": -3.21, "RPBE": -3.02}, {"member": "Σ9 (221)[1-10] symmetric tilt boundary", "note": "At the boundary its lowest form is Al on Ni and what that has displaced, which in r²SCAN is 0.85 eV under the lowest listed one with no antisite. In the perfect crystal its lowest form is Al on Ni and what that has displaced, which in r²SCAN is 0.22 eV under the lowest listed one with no antisite. For the Al interstitial, at the boundary: its lowest form has an atom on another element's site, and might come apart. For the Al interstitial, in the perfect crystal: its lowest form has an atom on another element's site, and might come apart.", "r²SCAN": -4.38, "PBEsol": -4.2, "RPBE": -3.91}, {"member": "Σ5 (310)[001] symmetric tilt boundary", "note": "In the perfect crystal its lowest form is Al on Ni and what that has displaced, which in r²SCAN is 0.22 eV under the lowest listed one with no antisite. For the Al interstitial, in the perfect crystal: its lowest form has an atom on another element's site, and might come apart.", "r²SCAN": -3.71, "PBEsol": -3.6, "RPBE": -3.31}], "agreement": {"margin": 0.05, "all methods": {"on_each_member's_sign": {"agree": 6, "disagree": 0}, "on_each_pair's_order": {"agree": 14, "disagree": 0, "too_close_to_tell": 1}}, "PBEsol against r²SCAN": {"on_each_member's_sign": {"agree": 6, "disagree": 0}, "on_each_pair's_order": {"agree": 14, "disagree": 0, "too_close_to_tell": 1}, "mean_difference": 0.127, "mean_absolute_difference_as_percent_of_the_mean_size": 4.1, "mean_absolute_difference_in_changes_between_members_as_percent_of_their_mean_size": 5.5}, "RPBE against r²SCAN": {"on_each_member's_sign": {"agree": 6, "disagree": 0}, "on_each_pair's_order": {"agree": 14, "disagree": 0, "too_close_to_tell": 1}, "mean_difference": 0.32, "mean_absolute_difference_as_percent_of_the_mean_size": 10.2, "mean_absolute_difference_in_changes_between_members_as_percent_of_their_mean_size": 13.2}}}]}